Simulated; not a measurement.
{"film": "amorphous In–Ga–Zn oxide (In:Ga:Zn = 2:1:3)", "defect": "one added O", "series": "Added O atoms in amorphous In–Ga–Zn oxide (In:Ga:Zn = 2:1:3), from site to site", "method": "Plane-wave PAW DFT in our DFT code, at the one k-point (¼, ¼, ¼) and at the film's own fixed lattice. r²SCAN found the structures, with the middle of a smooth cutoff at 330 eV in the searches and then at 540 eV. HSE06, DD-PBE0 and HISS are single points at those structures, at 510 eV. DD-PBE0 has 1/ε∞ = 0.26 of exact exchange, by the film's calculated ε∞, and HISS is a double range-separated hybrid. An even number of electrons was relaxed without spin, and then tested for a lower magnetic state in r²SCAN, but in the hybrids only at a peroxide's saddles with a narrow gap. \"HSE06, relaxed\" is no single point, but has each structure converged again in HSE06. At each charge DFT relaxed starting structures about the site. Where a first round of those gave a form of the wanted sort, with an even number of electrons, a learned potential proposed more. The lowest form of that sort was taken, which needn't be the lowest in the cell. Where hops were searched, it then settled, step by step, into any lower minimum that it reaches with its charge kept, either over less than 0.2 eV or, if that minimum is no hop away, by a way no higher than its lowest hop. The film wasn't annealed about it. At −2 the added O is an oxide ion like the rest, and is taken to be the one that is left over when all O are matched to the perfect film's sites by the least movement. At 0 two O are bonded, as a peroxide. The first starts lay within about 3.5 Å of the chosen O, and were followed wherever they relaxed to. The charge −1, which has one hole within 4.2 Å of the added O, was searched from their forms. A single hole counts as trapped if two atoms have at least 0.45 of its spin in r²SCAN, by Hirshfeld's moments. r²SCAN tends to spread a hole, and to distort the film too little about it. It may find none where a hybrid would, and the hybrids' single points may bind one too weakly. That, or a missed form, would make the correlation energy U too low. So a hole was also relaxed in HSE06 directly, with the metals pushed back from one O near the defect, and the spin set there. It began from r²SCAN's lowest minimum, or from the form with no hole, and r²SCAN's starts may include its result. In \"HSE06, relaxed\", levels and comparisons between sites take the lower of the two forms, unless that hole went over 4.2 Å away. Where it's over 0.1 eV the lower, those comparisons leave out the other methods' values that involve this charge, as a film's means always do. They leave out those values in every method where HSE06's hole didn't stay at the defect, and r²SCAN's lies over 0.2 eV above one that spread or went elsewhere. A hop moves the defect by over 1.5 Å, or changes which anions are bonded to each other. It keeps its charge all the way, and in r²SCAN has a barrier back of at least 0.15 eV. Ways on which the charge leaves for a band weren't aimed at, and don't count. An oxide ion often moves by pushing on the next, so any O within 3 Å of it may make that move. But where the spare's own place moves no more than 1.5 Å, it's called a rearrangement, and isn't ranked among the ion's hops. A peroxide's paths were searched without spin, so a lower one on which its two holes part would be missed. A hop's barrier is r²SCAN's highest saddle over the start, with no zero-point energy or correction for images. Where it has several, those within 0.1 eV of that one were tested too, and some lower ones, as where its prefactor is large. So was every saddle at which a peroxide's bond is over 1.6 Å long, or shared with a third O, as the hybrids raise those. Its rate adds the waiting time over any of them that lengthens the wait by a quarter or more in some method. An untested one may still be the slowest. A rate is along that one way, and counts no time in any minimum but the start. A hop's end may fall further. A single hop may be undone, so these aren't the activation energies of diffusion. Climbing-image nudged elastic bands (NEBs) ran towards the likeliest neighbouring minima. A saddle was sought at each hump, and any that converged was relaxed down both sides, until saddles, or NEBs with no hump, joined the two ends, or a few rounds had run. The lowest hops found are given, with each sort of end in turn. Rates are from harmonic transition-state theory with quantum modes and no thermal expansion, times Skodje and Truhlar's tunnelling factor for a parabolic barrier. A prefactor is one saddle's rate divided by exp(−barrier/kT), so it includes the zero-point energy, which the barrier leaves out. Every method's rate has r²SCAN's prefactor, in which any other mode within 15 cm⁻¹ of zero counts as 15. The modes are the whole cell's, at the lower cutoff. Structures and charges are r²SCAN's. A way that was still unjoined after a few rounds of NEBs was dropped, unless those put it under every joined hop, in which case more were run. In, Ga and Zn count as bonded to O, F or N within 2.65, 2.35 and 2.5 Å, and to Cl within 0.35 more. Two anions are bonded within 2.1 Å, or 2.3 with Cl. A metal's count of O leaves out an added O₂. Its bond to O is broken or made if it passes that length by 0.15 Å on both sides.", "film's_making": "The film is modelled by 7 cubic, periodic and stoichiometric cells of 162 atoms, with no surface and no hydrogen of their own. A learned potential cooled each from a melt, at 10 K/ps from 1,900 to 700 K, at no pressure. 3 more of this film's cells were dropped for beginning to crystallise. r²SCAN relaxed the cells to zero pressure, though a cube keeps a shear stress of about 1 GPa, and aged them: it put a vacancy (neutral, and +2) or a proton at each O, or a hydride beside each metal atom, relaxed, undid that and relaxed again, and kept any form that was over 0.04 eV lower with no O–O or metal–metal bond. A wider search can still find lower ones. A sputtered or ALD film isn't made so, and its structure may differ.", "known_errors": "At 14 sites of seven such defects in two compositions, r²SCAN's search was repeated with about twice the starts and paths. Two, of F and Cl in an O's place, found lower starts and hadn't ended. Of the others' 14 lowest barriers, eight stayed within 0.05 eV, and six fell, by 3 to 23%, so a lower hop is often missed. Converged again in cells four times as large, in r²SCAN at the lower cutoff, 13 barriers moved by 0.06 eV (root mean square; 4% of their mean), and one of them by about 20%. Another, which moves 26 atoms, didn't converge there. At the same structures, 94 r²SCAN barriers, none of them O₂'s, differed in VASP by 0.05 eV (root mean square; 4% of their mean), and the oxide ion's by 9%. Against the RPA at the same structures, 131 barriers of F, Cl, N₂ and the oxide ion differed by 8% in r²SCAN, 4% in HSE06, 5% in DD-PBE0 and 14% in HISS (root mean squares, over their mean of 1.3 eV). But 31 of a peroxide were on average 5% under the RPA's in r²SCAN, and 28% over it in HSE06, 33% in DD-PBE0 and 55% in HISS. These defects' prefactors weren't tested, and nor was the harmonic approximation.", "lab_check": "We know of no measured barrier or rate that is surely this defect's, so these values are unchecked.", "cell": {"atoms": "In24 Ga12 Zn36 O90", "side_Å": 12.56, "film's_density_g/cm³": 6.06}, "site": "cell 6, site 121, an O that was chosen at random, apart from its cell's others", "charges": [{"charge": "−2", "start": {"it_is": "an oxide ion", "its_anions": [{"atom": "O", "its_metals_(and_how_many_O_each_has)": "Zn at 1.90 Å (4 O), Ga at 1.91 Å (5 O), Zn at 1.95 Å (4 O), Zn at 2.09 Å (5 O)", "Bader_charge_e": -1.31}]}, "other_charges'_lowest_forms,_with_electrons_at_the_conduction_edge": {"0": {"away_Å": 6.9, "over_this_start,_with_that_move_but_no_barrier_eV": {"r²SCAN": 1.36, "HSE06": 1.64, "DD-PBE0": 2.33, "HISS": 2.48, "HSE06, relaxed": 1.68}}, "−1": {"away_Å": 0.2, "over_this_start,_with_that_move_but_no_barrier_eV": {"r²SCAN": 0.81, "HSE06": 1.47, "DD-PBE0": 1.85, "HISS": 2.17, "HSE06, relaxed": 1.41}}}, "search": "43 relaxations at neighbouring places, 27 NEBs and 31 saddles, some of which may be the same", "hops": [{"hop": "the spare oxide ion moves on", "the_spare's_place_moves,_whichever_O_takes_it,_by_Å": 5.56, "saddles_on_the_way": 1, "film's_change": {"furthest_move": "O by 1.58 Å", "move_over_0.5_Å": "3 O, 1 Ga and 1 Zn", "bonds_broken": "1 Ga–O and 2 Zn–O", "bonds_made": "1 Ga–O and 4 Zn–O"}, "saddle": {"its_unstable_mode_moves_most": "O", "moving_O's_metals": "Zn at 1.84 Å (4 O), Zn at 1.86 Å (4 O), Zn at 1.88 Å (5 O)", "atoms_within_3.5_Å_of_the_moving_O_xyz": "O 0.00 0.00 0.00; Zn -0.42 1.78 0.19; Zn 1.74 -0.23 -0.62; Zn -1.33 -1.30 -0.23; Zn -0.50 0.29 -2.62; O -2.27 0.01 -1.63; O -1.76 -1.31 1.82; O 0.14 -2.82 -0.66; O 1.38 -0.70 -2.46; O 2.42 1.58 -0.55; O -0.43 2.62 -1.58; O -2.32 1.94 0.87; O 0.78 2.55 1.78; O 2.91 -1.40 0.40; O 0.68 -0.70 3.18; Ga 0.93 1.14 3.07", "imaginary_wavenumber_cm⁻¹": 108}, "end": {"it_is": "an oxide ion", "its_anions": [{"atom": "O", "its_metals_(and_how_many_O_each_has)": "Ga at 1.97 Å (5 O), Zn at 1.97 Å (5 O), Zn at 1.98 Å (4 O), In at 2.17 Å (6 O)", "Bader_charge_e": -1.28}]}, "end_over_the_start_eV": {"r²SCAN": 0.44, "HSE06": 0.42, "DD-PBE0": 0.43, "HISS": 0.49, "HSE06, relaxed": 0.43}, "barrier_eV": {"r²SCAN": 0.78, "HSE06": 0.82, "DD-PBE0": 0.83, "HISS": 0.94, "HSE06, relaxed": 0.83}, "barrier's_range_across_methods": {"eV": 0.16, "percent_of_their_mean": 19}, "zero-point_change_eV": -0.02, "rates": {"100 °C": {"prefactor_THz": 3.6, "log10_of_the_rate_per_second": {"r²SCAN": 2.0, "HSE06": 1.5, "DD-PBE0": 1.3, "HISS": -0.2, "HSE06, relaxed": 1.4}, "range_in_decades": 2.1}, "250 °C": {"prefactor_THz": 3.4, "log10_of_the_rate_per_second": {"r²SCAN": 5.0, "HSE06": 4.6, "DD-PBE0": 4.5, "HISS": 3.5, "HSE06, relaxed": 4.6}, "range_in_decades": 1.5}, "400 °C": {"prefactor_THz": 3.3, "log10_of_the_rate_per_second": {"r²SCAN": 6.6, "HSE06": 6.4, "DD-PBE0": 6.3, "HISS": 5.5, "HSE06, relaxed": 6.3}, "range_in_decades": 1.2}}}, {"hop": "the spare oxide ion moves on", "the_spare's_place_moves,_whichever_O_takes_it,_by_Å": 4.01, "saddles_on_the_way": 4, "film's_change": {"furthest_move": "O by 2.10 Å", "move_over_0.5_Å": "5 O and 2 Zn", "bonds_broken": "2 In–O and 6 Zn–O", "bonds_made": "2 In–O, 1 Ga–O and 9 Zn–O"}, "saddle": {"its_unstable_mode_moves_most": "O", "moving_O's_metals": "Zn at 1.86 Å (4 O), Zn at 1.90 Å (4 O), Zn at 1.96 Å (4 O), Zn at 2.32 Å (5 O)", "atoms_within_3.5_Å_of_the_moving_O_xyz": "O 0.00 0.00 0.00; Zn -0.44 -1.56 0.91; Zn 0.57 0.21 -1.81; Zn 0.08 1.66 1.04; Zn 2.24 -0.13 0.59; O 0.45 2.62 -0.67; O 2.31 -0.88 -1.28; O 1.55 1.09 2.08; O -0.55 -1.42 -2.37; O -1.72 1.74 1.76; O 0.98 -2.92 0.47; In -2.77 1.63 -0.07; O -0.82 -1.43 2.85; In 1.10 -2.63 -1.70; O -3.28 -0.33 -0.47; Zn -2.47 -0.72 -2.36", "imaginary_wavenumber_cm⁻¹": 95}, "end": {"it_is": "an oxide ion", "its_anions": [{"atom": "O", "its_metals_(and_how_many_O_each_has)": "Ga at 1.92 Å (5 O), Zn at 1.95 Å (4 O), Zn at 2.02 Å (5 O), Zn at 2.19 Å (5 O)", "Bader_charge_e": -1.3}]}, "end_over_the_start_eV": {"r²SCAN": 0.69, "HSE06": 0.72, "DD-PBE0": 0.73, "HISS": 0.82, "HSE06, relaxed": 0.7}, "barrier_eV": {"r²SCAN": 0.92, "HSE06": 1.04, "DD-PBE0": 1.06, "HISS": 1.26, "HSE06, relaxed": 1.03}, "barrier's_range_across_methods": {"eV": 0.34, "percent_of_their_mean": 32}, "zero-point_change_eV": -0.06, "other_saddles_that_slow_it": [{"over_r²SCAN's_highest_eV": {"r²SCAN": -0.1, "HSE06": -0.22, "DD-PBE0": -0.23, "HISS": -0.36}, "imaginary_wavenumber_cm⁻¹": 70, "zero-point_change_eV": -0.03, "prefactor_THz": {"100 °C": 18.0, "250 °C": 16.0, "400 °C": 16.0}}], "rates": {"100 °C": {"prefactor_THz": 57.0, "log10_of_the_rate_per_second": {"r²SCAN": 1.2, "HSE06": -0.3, "DD-PBE0": -0.5, "HISS": -3.3, "HSE06, relaxed": -0.2}, "range_in_decades": 4.5}, "250 °C": {"prefactor_THz": 46.0, "log10_of_the_rate_per_second": {"r²SCAN": 4.7, "HSE06": 3.6, "DD-PBE0": 3.5, "HISS": 1.5, "HSE06, relaxed": 3.7}, "range_in_decades": 3.1}, "400 °C": {"prefactor_THz": 42.0, "log10_of_the_rate_per_second": {"r²SCAN": 6.5, "HSE06": 5.8, "DD-PBE0": 5.7, "HISS": 4.2, "HSE06, relaxed": 5.9}, "range_in_decades": 2.4}}, "notes": ["Its rates count the other saddle given too, while the barrier and the prefactor beside them are those of r²SCAN's highest alone. A height over it is from single points at both saddles, as the search left them, with spin tested only at a narrow gap. Relaxed HSE06 takes HSE06's."]}], "notes": ["While its hops were searched, it settled 0.05 eV under the first search's lowest form, in r²SCAN, and they start from there."]}, {"charge": "0", "start": {"it_is": "a peroxide ion", "bonds": ["O–O at 1.481 Å"], "its_anions": [{"atom": "O", "its_metals_(and_how_many_O_each_has)": "Ga at 1.91 Å (5 O), In at 2.38 Å (5 O)", "Bader_charge_e": -0.69}, {"atom": "O", "its_metals_(and_how_many_O_each_has)": "Zn at 2.01 Å (4 O), Zn at 2.02 Å (5 O), Zn at 2.15 Å (5 O)", "Bader_charge_e": -0.7}]}, "other_charges'_lowest_forms,_with_electrons_at_the_conduction_edge": {"−1": {"away_Å": 7.0, "over_this_start,_with_that_move_but_no_barrier_eV": {"r²SCAN": -0.54, "HSE06": -0.17, "DD-PBE0": -0.48, "HISS": -0.31, "HSE06, relaxed": -0.27}}, "−2": {"away_Å": 6.9, "over_this_start,_with_that_move_but_no_barrier_eV": {"r²SCAN": -1.36, "HSE06": -1.64, "DD-PBE0": -2.33, "HISS": -2.48, "HSE06, relaxed": -1.68}}}, "search": "36 relaxations at neighbouring places, 15 NEBs and 18 saddles, some of which may be the same", "hops": [{"hop": "the O–O bond passes to another pair of O", "saddles_on_the_way": 2, "film's_change": {"furthest_move": "O by 1.82 Å", "move_over_0.5_Å": "3 O and 1 Zn", "bonds_broken": "1 In–O", "bonds_made": "2 Ga–O"}, "saddle": {"its_unstable_mode_moves_most": "O", "bonds": ["O–O at 1.778 Å", "O–O at 1.984 Å"], "its_anions": [{"atom": "O", "its_metals_(and_how_many_O_each_has)": "Ga at 1.83 Å (5 O), In at 2.05 Å (6 O)", "Bader_charge_e": -0.95}, {"atom": "O", "its_metals_(and_how_many_O_each_has)": "Ga at 1.87 Å (4 O), Ga at 2.25 Å (5 O)", "Bader_charge_e": -0.66}, {"atom": "O", "its_metals_(and_how_many_O_each_has)": "Zn at 1.91 Å (4 O), Zn at 1.91 Å (5 O), Zn at 1.95 Å (4 O)", "Bader_charge_e": -1.09}], "moving_O's_metals": "Ga at 1.87 Å (4 O), Ga at 2.25 Å (5 O)", "atoms_within_3.5_Å_of_the_moving_O_xyz": "O 0.00 0.00 0.00; O -0.51 1.67 -0.35; Ga -1.26 -1.17 -0.73; O 0.91 -1.69 0.49; Ga 1.06 1.53 -1.27; O 2.55 0.70 -0.56; Zn 2.33 -1.22 -0.69; O -2.79 -0.22 -0.43; O -1.68 0.85 2.17; Ga -0.14 1.87 2.30; Zn 1.45 -1.32 2.33; O -0.94 -1.48 -2.53; O 1.40 0.76 2.71; O 0.73 1.00 -2.98; O -1.64 -2.92 -0.24; In -2.45 2.20 -0.76", "imaginary_wavenumber_cm⁻¹": 256}, "end": {"it_is": "a peroxide ion", "bonds": ["O–O at 1.513 Å"], "its_anions": [{"atom": "O", "its_metals_(and_how_many_O_each_has)": "Ga at 1.90 Å (5 O), In at 2.02 Å (6 O)", "Bader_charge_e": -0.75}, {"atom": "O", "its_metals_(and_how_many_O_each_has)": "Ga at 1.98 Å (5 O), Ga at 2.05 Å (5 O)", "Bader_charge_e": -0.7}]}, "end_over_the_start_eV": {"r²SCAN": 0.75, "HSE06": 0.75, "DD-PBE0": 0.76, "HISS": 0.85}, "barrier_eV": {"r²SCAN": 1.15, "HSE06": 1.45, "DD-PBE0": 1.48, "HISS": 1.76, "HSE06, relaxed": 1.46}, "barrier's_range_across_methods": {"eV": 0.6, "percent_of_their_mean": 41}, "zero-point_change_eV": -0.05, "rates": {"100 °C": {"prefactor_THz": 39.0, "log10_of_the_rate_per_second": {"r²SCAN": -2.0, "HSE06": -6.0, "DD-PBE0": -6.5, "HISS": -10.2, "HSE06, relaxed": -6.1}, "range_in_decades": 8.2}, "250 °C": {"prefactor_THz": 32.0, "log10_of_the_rate_per_second": {"r²SCAN": 2.4, "HSE06": -0.5, "DD-PBE0": -0.8, "HISS": -3.4, "HSE06, relaxed": -0.5}, "range_in_decades": 5.8}, "400 °C": {"prefactor_THz": 29.0, "log10_of_the_rate_per_second": {"r²SCAN": 4.8, "HSE06": 2.6, "DD-PBE0": 2.4, "HISS": 0.3, "HSE06, relaxed": 2.6}, "range_in_decades": 4.5}}, "notes": ["At the end, relaxing in HSE06 led to another structure, with a move of 0.6 Å, so that has no value."]}], "barriers_of_the_other_hops_that_were_found,_in_r²SCAN_at_the_lower_cutoff_eV": [1.2, 1.38, 1.46, 1.51, 1.69, 2.28, 2.47], "notes": ["r²SCAN's search also met a minimum 0.38 eV under the start, with the defect 3.0 Å away and 7 of the atoms moved by over 0.5 Å.", "In r²SCAN, HSE06, DD-PBE0, HISS and relaxed HSE06, another charge's lowest form lies under the top of every hop that was found, so it may sooner change its charge in a film that has free electrons. Doing so in place may take more."]}], "note_on_the_runs": "A run of rough relaxations has up to four, with the time of all and the steps of the longest.", "run_times": ["rough r²SCAN relaxations of a search, in our DFT code, 21 runs (163 atoms): 279 to 1,470 s each on 4 vCPUs (AMD EPYC, AMD EPYC 9755, Intel Xeon).", "rough r²SCAN bands, with their saddles and descents, in our DFT code, 42 runs (163 atoms): 202 to 4,810 s each on 4 vCPUs (AMD EPYC, AMD EPYC 9755, Intel Xeon).", "r²SCAN saddle search and single point, in our DFT code, 3 runs (163 atoms): 471 to 535 s each on 8 vCPUs (AMD EPYC 9755, Intel Xeon).", "single points in HSE06, DD-PBE0, HISS, with the search for lower states, in our DFT code, 6 runs (163 atoms): 37 to 56 s each on one H100.", "HSE06 saddle search and single point, in our DFT code, 3 runs (163 atoms): 24 to 35 s each on one H100.", "r²SCAN relaxation and single point, in our DFT code, 3 runs (163 atoms): 232 to 289 s each on 8 vCPUs (AMD EPYC 9755).", "HSE06 relaxation and single point, in our DFT code, 3 runs (163 atoms): 22 to 28 s each on one H100.", "the whole cell's rough r²SCAN force constants, by finite differences, in our DFT code, 6 runs (163 atoms): 160 to 195 s each on one H100.", "single points in r²SCAN, HSE06, DD-PBE0, HISS, with the search for lower states, in our DFT code, 2 runs (163 atoms): 41 to 56 s each on one H100."]}